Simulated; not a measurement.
{"series": "Covers on the 3.02 nm (0001) film of MoP (WC type) with both faces ending in Mo", "what_changes": "the element on its upper face, at 5.5 atoms per nm²", "about": "These values are gathered from the members' own records, and the series may have further members that aren't given here. A pair of members is compared in the methods that have both. The methods disagree on it if two put it in opposite orders, each by more than any stated margin, and it's otherwise too close to tell if one is within that margin. Signs are counted likewise. A percentage is null where the mean size is within the margin. Agreement between methods doesn't show that they're right.", "quantities": [{"quantity": "the change in the ballistic conductance along [11-20], in % of the bare film's", "methods_and_checks": ["Plane-wave DFT in VASP, for perfect, free-standing cuts through the crystal, relaxed in r²SCAN, and scaled to each other method's lattice. The cover has one atom in every 2 repeats of the bare film, or 5.5 per nm². It's perfectly ordered, so it changes the bands but scatters nothing. Its atoms lie 3.2 Å apart, in rows that are 5.6 Å apart and run at 60° to [11-20] and 30° to [1-100]. PBEsol+SOC has spin–orbit coupling. Sizes are nominal. The ballistic conductance counts the open channels at 300 K, and isn't a resistivity. It hasn't been checked against measurements."], "members": [{"member": "F", "r²SCAN": -6.0, "PBEsol": -7.0, "RPBE": -8.0, "PBEsol+SOC": -9.0}, {"member": "H", "r²SCAN": -11.0, "PBEsol": -11.0, "RPBE": -11.0, "PBEsol+SOC": -13.0}, {"member": "N", "r²SCAN": -11.0, "PBEsol": -15.0, "RPBE": -13.0, "PBEsol+SOC": -16.0}, {"member": "O", "r²SCAN": -6.0, "PBEsol": -9.0, "RPBE": -9.0, "PBEsol+SOC": -10.0}], "agreement": {"margin": 3.0, "all methods": {"on_each_member's_sign": {"agree": 4, "disagree": 0}, "on_each_pair's_order": {"agree": 2, "disagree": 0, "too_close_to_tell": 4}}, "PBEsol against r²SCAN": {"on_each_member's_sign": {"agree": 4, "disagree": 0}, "on_each_pair's_order": {"agree": 3, "disagree": 0, "too_close_to_tell": 3}, "mean_difference": -2.0, "mean_absolute_difference_as_percent_of_the_mean_size": 23.5, "mean_absolute_difference_in_changes_between_members_as_percent_of_their_mean_size": 70.0}, "RPBE against r²SCAN": {"on_each_member's_sign": {"agree": 4, "disagree": 0}, "on_each_pair's_order": {"agree": 2, "disagree": 0, "too_close_to_tell": 4}, "mean_difference": -1.75, "mean_absolute_difference_as_percent_of_the_mean_size": 20.6, "mean_absolute_difference_in_changes_between_members_as_percent_of_their_mean_size": 45.0}, "PBEsol+SOC against r²SCAN": {"on_each_member's_sign": {"agree": 4, "disagree": 0}, "on_each_pair's_order": {"agree": 3, "disagree": 0, "too_close_to_tell": 3}, "mean_difference": -3.5, "mean_absolute_difference_as_percent_of_the_mean_size": 41.2, "mean_absolute_difference_in_changes_between_members_as_percent_of_their_mean_size": 50.0}}}, {"quantity": "the change in the ballistic conductance along [1-100], in % of the bare film's", "methods_and_checks": ["Plane-wave DFT in VASP, for perfect, free-standing cuts through the crystal, relaxed in r²SCAN, and scaled to each other method's lattice. The cover has one atom in every 2 repeats of the bare film, or 5.5 per nm². It's perfectly ordered, so it changes the bands but scatters nothing. Its atoms lie 3.2 Å apart, in rows that are 5.6 Å apart and run at 60° to [11-20] and 30° to [1-100]. PBEsol+SOC has spin–orbit coupling. Sizes are nominal. The ballistic conductance counts the open channels at 300 K, and isn't a resistivity. It hasn't been checked against measurements."], "members": [{"member": "F", "r²SCAN": -3.0, "PBEsol": -5.0, "RPBE": -5.0, "PBEsol+SOC": -5.0}, {"member": "H", "r²SCAN": -6.0, "PBEsol": -7.0, "RPBE": -7.0, "PBEsol+SOC": -8.0}, {"member": "N", "r²SCAN": -12.0, "PBEsol": -15.0, "RPBE": -14.0, "PBEsol+SOC": -16.0}, {"member": "O", "r²SCAN": -6.0, "PBEsol": -8.0, "RPBE": -8.0, "PBEsol+SOC": -8.0}], "agreement": {"margin": 3.0, "all methods": {"on_each_member's_sign": {"agree": 3, "disagree": 0, "too_close_to_tell": 1}, "on_each_pair's_order": {"agree": 3, "disagree": 0, "too_close_to_tell": 3}}, "PBEsol against r²SCAN": {"on_each_member's_sign": {"agree": 3, "disagree": 0, "too_close_to_tell": 1}, "on_each_pair's_order": {"agree": 3, "disagree": 0, "too_close_to_tell": 3}, "mean_difference": -2.0, "mean_absolute_difference_as_percent_of_the_mean_size": 29.6, "mean_absolute_difference_in_changes_between_members_as_percent_of_their_mean_size": 22.2}, "RPBE against r²SCAN": {"on_each_member's_sign": {"agree": 3, "disagree": 0, "too_close_to_tell": 1}, "on_each_pair's_order": {"agree": 3, "disagree": 0, "too_close_to_tell": 3}, "mean_difference": -1.75, "mean_absolute_difference_as_percent_of_the_mean_size": 25.9, "mean_absolute_difference_in_changes_between_members_as_percent_of_their_mean_size": 11.1}, "PBEsol+SOC against r²SCAN": {"on_each_member's_sign": {"agree": 3, "disagree": 0, "too_close_to_tell": 1}, "on_each_pair's_order": {"agree": 3, "disagree": 0, "too_close_to_tell": 3}, "mean_difference": -2.5, "mean_absolute_difference_as_percent_of_the_mean_size": 37.0, "mean_absolute_difference_in_changes_between_members_as_percent_of_their_mean_size": 22.2}}}]}